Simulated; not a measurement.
{"film": "amorphous In–Ga–Zn oxide (In:Ga:Zn = 2:1:2)", "defect": "an added N₂ molecule", "series": "N₂ molecules in amorphous In–Ga–Zn oxide (In:Ga:Zn = 2:1:2), from site to site", "method": "Plane-wave PAW DFT in our DFT code, at the one k-point (¼, ¼, ¼) and at the film's own fixed lattice. r²SCAN found the structures, with the middle of a smooth cutoff at 330 eV in the searches and then at 540 eV. HSE06, DD-PBE0 and HISS are single points at those structures, at 510 eV. DD-PBE0 has 1/ε∞ = 0.265 of exact exchange, by the film's calculated ε∞, and HISS is a double range-separated hybrid. An even number of electrons was relaxed without spin, and then tested for a lower magnetic state in r²SCAN, but not in the hybrids. \"HSE06, relaxed\" is no single point, but has each structure converged again in HSE06. At each charge DFT relaxed starting structures about the site. Where a first round of those gave a form of the wanted sort, with an even number of electrons, a learned potential proposed more. The lowest form of that sort was taken, which needn't be the lowest in the cell. Where hops were searched, it then settled, step by step, into any lower minimum that it reaches with its charge kept, either over less than 0.2 eV or, if that minimum is no hop away, by a way no higher than its lowest hop. The film wasn't annealed about it. Only whole, neutral N₂ was searched. The first starts lay within about 3.5 Å of the chosen O, and were followed wherever they relaxed to. No dispersion correction was added, which would lower a molecule's energy in the film. Its turning and rattling are treated as harmonic vibrations, which is crude in a wide void. A hop moves the defect by over 1.5 Å, or changes which anions are bonded to each other. It keeps its charge all the way, and in r²SCAN has a barrier back of at least 0.15 eV. Ways on which the charge leaves for a band weren't aimed at, and don't count. A hop may only cross the void that it's in, and leaving that can take several times as much, so the lowest doesn't show how mobile it is. It starts beside its cell's widest void, so the barriers to leaving that are probably higher than those between narrower places. A hop's barrier is r²SCAN's highest saddle over the start, with no zero-point energy or correction for images. Where it has several, those within 0.1 eV of that one were tested too, and some lower ones, as where its prefactor is large. Its rate adds the waiting time over any of them that lengthens the wait by a quarter or more in some method. An untested one may still be the slowest. A rate is along that one way, and counts no time in any minimum but the start. A hop's end may fall further. A single hop may be undone, so these aren't the activation energies of diffusion. Climbing-image nudged elastic bands (NEBs) ran towards the likeliest neighbouring minima. A saddle was sought at each hump, and any that converged was relaxed down both sides, until saddles, or NEBs with no hump, joined the two ends, or a few rounds had run. The lowest hops found are given, with each sort of end in turn. Rates are from harmonic transition-state theory with quantum modes and no thermal expansion, times Skodje and Truhlar's tunnelling factor for a parabolic barrier. A prefactor is one saddle's rate divided by exp(−barrier/kT), so it includes the zero-point energy, which the barrier leaves out. Every method's rate has r²SCAN's prefactor, in which any other mode within 15 cm⁻¹ of zero counts as 15. The modes are the whole cell's, at the lower cutoff. Structures and charges are r²SCAN's. A way that was still unjoined after a few rounds of NEBs was dropped, unless those put it under every joined hop, in which case more were run. In, Ga and Zn count as bonded to O, F or N within 2.65, 2.35 and 2.5 Å, and to Cl within 0.35 more. Two anions are bonded within 2.1 Å, or 2.3 with Cl. A metal's count of O leaves out an added O₂. Its bond to O is broken or made if it passes that length by 0.15 Å on both sides.", "film's_making": "The film is modelled by 7 cubic, periodic and stoichiometric cells of 161 atoms, with no surface and no hydrogen of their own. A learned potential cooled each from a melt, at 10 K/ps from 1,900 to 700 K, at no pressure. 1 more of this film's cells was dropped for beginning to crystallise. r²SCAN relaxed the cells to zero pressure, though a cube keeps a shear stress of about 1 GPa, and aged them: it put a vacancy (neutral, and +2) or a proton at each O, or a hydride beside each metal atom, relaxed, undid that and relaxed again, and kept any form that was over 0.04 eV lower with no O–O or metal–metal bond. A wider search can still find lower ones. A sputtered or ALD film isn't made so, and its structure may differ.", "known_errors": "At 14 sites of seven such defects in two compositions, r²SCAN's search was repeated with about twice the starts and paths. Two, of F and Cl in an O's place, found lower starts and hadn't ended. Of the others' 14 lowest barriers, eight stayed within 0.05 eV, and six fell, by 3 to 23%, so a lower hop is often missed. Converged again in cells four times as large, in r²SCAN at the lower cutoff, 13 barriers moved by 0.06 eV (root mean square; 4% of their mean), and one of them by about 20%. Another, which moves 26 atoms, didn't converge there. At the same structures, 94 r²SCAN barriers, none of them O₂'s, differed in VASP by 0.05 eV (root mean square; 4% of their mean), and the oxide ion's by 9%. Against the RPA at the same structures, 131 barriers of F, Cl, N₂ and the oxide ion differed by 8% in r²SCAN, 4% in HSE06, 5% in DD-PBE0 and 14% in HISS (root mean squares, over their mean of 1.3 eV). These defects' prefactors weren't tested, and nor was the harmonic approximation.", "lab_check": "We know of no measured barrier or rate that is surely this defect's, so these values are unchecked.", "cell": {"atoms": "In28 Ga14 Zn28 O91", "side_Å": 12.82, "film's_density_g/cm³": 6.03}, "site": "cell 6, site 149, an O that was chosen beside its cell's widest void", "charges": [{"charge": "0", "start": {"it_is": "an N₂ molecule", "bonds": ["N–N at 1.094 Å"], "its_anions": [{"atom": "N", "its_metals_(and_how_many_O_each_has)": "none", "Bader_charge_e": 0.01}, {"atom": "N", "its_metals_(and_how_many_O_each_has)": "none", "Bader_charge_e": -0.07}]}, "search": "12 relaxations at neighbouring places, 9 NEBs and 3 saddles, some of which may be the same", "hops": [{"hop": "N₂ moves to another place", "its_move_Å": 5.89, "saddles_on_the_way": 1, "film's_change": {"furthest_move": "N by 6.12 Å", "move_over_0.5_Å": "2 N, 2 O and 1 Zn", "bonds_broken": "1 In–O and 1 Zn–O", "bonds_made": "1 In–O, 1 Ga–O and 1 Zn–O"}, "saddle": {"its_unstable_mode_moves_most": "N", "bonds": ["N–N at 1.102 Å"], "its_anions": [{"atom": "N", "its_metals_(and_how_many_O_each_has)": "none", "Bader_charge_e": -0.01}, {"atom": "N", "its_metals_(and_how_many_O_each_has)": "Zn at 2.47 Å (4 O)", "Bader_charge_e": -0.11}], "atoms_within_3.5_Å_of_the_moving_N_xyz": "N 0.00 0.00 0.00; N -0.34 -0.84 0.62; Zn 0.23 -1.32 -2.07; O -2.28 0.46 1.22; Ga -1.02 1.62 1.96; O 2.77 -0.22 0.03; O 1.18 0.29 -2.51; O 0.76 2.08 1.76; In -2.74 0.19 -0.94; Zn 1.95 -2.05 0.69; O 0.80 -2.70 -0.76; O -1.71 -1.23 -2.18; O 1.43 -1.22 2.38; In 2.40 0.67 2.04; Ga 2.71 0.61 -1.62", "imaginary_wavenumber_cm⁻¹": 51}, "end": {"it_is": "an N₂ molecule", "bonds": ["N–N at 1.095 Å"], "its_anions": [{"atom": "N", "its_metals_(and_how_many_O_each_has)": "none", "Bader_charge_e": -0.08}, {"atom": "N", "its_metals_(and_how_many_O_each_has)": "none", "Bader_charge_e": -0.04}]}, "end_over_the_start_eV": {"r²SCAN": 1.78, "HSE06": 1.95, "DD-PBE0": 1.93, "HISS": 1.95, "HSE06, relaxed": 1.96}, "barrier_eV": {"r²SCAN": 2.05, "HSE06": 2.25, "DD-PBE0": 2.23, "HISS": 2.31, "HSE06, relaxed": 2.26}, "barrier's_range_across_methods": {"eV": 0.26, "percent_of_their_mean": 12}, "zero-point_change_eV": 0.02, "rates": {"100 °C": {"prefactor_THz": 0.19, "log10_of_the_rate_per_second": {"r²SCAN": -16.4, "HSE06": -19.1, "DD-PBE0": -18.9, "HISS": -19.9, "HSE06, relaxed": -19.2}, "range_in_decades": 3.5}, "250 °C": {"prefactor_THz": 0.18, "log10_of_the_rate_per_second": {"r²SCAN": -8.5, "HSE06": -10.4, "DD-PBE0": -10.2, "HISS": -11.0, "HSE06, relaxed": -10.5}, "range_in_decades": 2.5}, "400 °C": {"prefactor_THz": 0.18, "log10_of_the_rate_per_second": {"r²SCAN": -4.1, "HSE06": -5.6, "DD-PBE0": -5.4, "HISS": -6.0, "HSE06, relaxed": -5.7}, "range_in_decades": 1.9}}}], "barriers_of_the_other_hops_that_were_found,_in_r²SCAN_at_the_lower_cutoff_eV": [2.48, 3.47]}], "note_on_the_runs": "A run of rough relaxations has up to four, with the time of all and the steps of the longest.", "run_times": ["rough r²SCAN relaxations of a search, in our DFT code, 3 runs (163 atoms): 1,829 to 2,572 s each on 4 vCPUs (Intel Xeon).", "rough r²SCAN bands, with their saddles and descents, in our DFT code, 9 runs (163 atoms): 247 to 2,954 s each on 4 vCPUs (AMD EPYC, Intel Xeon).", "r²SCAN saddle search and single point, in our DFT code (163 atoms): 549 s on 8 vCPUs (Intel Xeon).", "single points in HSE06, DD-PBE0, HISS, with the search for lower states, in our DFT code, 2 runs (163 atoms): 733 to 1,278 s each on 16 vCPUs (AMD EPYC, Intel Xeon).", "HSE06 saddle search and single point, in our DFT code (163 atoms): 1,183 s on 16 vCPUs (AMD EPYC).", "r²SCAN relaxation and single point, in our DFT code (163 atoms): 293 s on 8 vCPUs (AMD EPYC).", "HSE06 relaxation and single point, in our DFT code (163 atoms): 1,225 s on 16 vCPUs (Intel Xeon).", "the whole cell's rough r²SCAN force constants, by finite differences, in our DFT code, 2 runs (163 atoms): 11,274 to 12,130 s each on 4 vCPUs (AMD EPYC)."]}